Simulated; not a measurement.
{"reaction": "Ti(CH3CH(CH3)O)4 + HCOOH → Ti(CH3CH(CH3)O)3(HCOO) + CH3CH(CH3)OH", "what": "Protolysis in the gas: the HCOO of HCOOH takes the place of CH3CH(CH3)O on Ti, and that leaves with its H.", "abbreviations": {"CH3CH(CH3)O": "isopropoxide", "HCOO": "formate"}, "about": "One reaction of two uncharged molecules in the gas. The first is a precursor for atomic layer or chemical vapour deposition, a fragment of one or the product of its earlier exchanges, and the other a co-reactant, etchant, by-product or radical that it may meet. Such reactions run where doses overlap, and are only analogues of those on a surface. The reaction was listed by rule, so the same pair may react faster in another way, and its molecules may never have been made. Each is taken as a monomer, though some, such as BH3 and many of Al's, dimerise. Formulas show which atoms are joined, and no multiple bonds.", "method": {"program": "PySCF 2.15.1, in Gaussian basis sets with density fitting. Elements beyond Kr have scalar-relativistic core potentials, and lighter ones no relativity.", "search": "The learned potential OrbMol-v2 searched each molecule's shapes, conformers and spins. It sought the path from random guesses with the bonds half made, and by drawing the free molecules together, and followed each saddle down on both sides. Isomers of one complex are taken to interconvert freely.", "structures": "The lowest few forms of each molecule and the lowest path's saddles were relaxed in ωB97X-D3(BJ), in def2-TZVP with def2-SVP on C and H. So were that path's intermediates, and the reactants' complex and the deepest one where the potential binds them by over 34 kJ/mol, in one whole spin. That functional also gave the harmonic vibrations (by finite differences), the dipoles, the Mayer bond orders and the Hirshfeld charges, whose free atoms are spherical, spin-restricted Hartree–Fock ones.", "energies": "Single points on those structures in def2-TZVPD, with no counterpoise correction. ωB97M-V is the main method, and each molecule has the spin that is lowest in it. Open shells are unrestricted, and so is a singlet saddle, pair's complex or molecule with a partly filled d shell, where ωB97X-D3(BJ) finds that lower. Those states were tested for stability only in that functional, from which the others start. The d⁰ molecules of Cr, Ru and Os were tested too, unless a doubt says otherwise, but are taken as open shells only where all four functionals prefer that by 8 kJ/mol or more, since exact exchange favours it. Other singlet molecules are restricted and untested. r²SCAN has no exact exchange, and usually puts barriers too low. Spin–orbit coupling is left out, but for the levels of free O, OH and halogen atoms, which are from separate first-order PBE0 runs in our DFT code.", "thermal_terms": "Ideal gases at 1 bar, of rigid rotors with unscaled harmonic vibrations, each in one conformer. The entropy of modes under about 100 cm⁻¹ is damped by Grimme's formula. All the methods share these terms.", "rates": "Transition-state theory from the free reactants over each saddle, with Eckart's tunnelling. That is in series with their meeting, as hard spheres 5 Å across, and with the products' parting, by detailed balance with such a meeting (or for a single product, with its falling apart at kT/h). They're forward rates, in the limit of high pressure, with any complex in a steady state. An error of 10 kJ/mol changes one eightfold at 300 °C. The shared entropies' error can be tenfold too, and isn't in the spread."}, "known_errors": ["Against measurements on small molecules, ωB97M-V missed three of our five marks. Its reaction enthalpies are off by 7 kJ/mol on average (8%) in 27 cases with no transition metal, which passed, and by 20 (24%) in 14 with one, which missed. Its 16 rates of abstraction are off threefold on average, which passed. Its 12 other rates are off twentyfold, and their changes between like cases by 106%, which missed. The worst are its only two of transition metals: Ti(NMe2)4 with NH3 is ten million times too slow, for no known reason, and Fe(CO)4 with H2, which changes spin, 20,000 times too fast. Its 20 activation energies are off by 7 kJ/mol (42%), which missed. In that order CCSD(T), which lacks that Ti case, is off by 6%, 16%, elevenfold, eightfold and 21%. Four more cases have no calculated rate. Nearly all the rates are of silanes and germanes, and none is of Mo, W, Ru, Rh or Ir, nor of an exchange between centres, a silylation, an addition to an oxo or a transfer of O.", "In 47 random cases with a rate, most of them small, a separate search from other random starts gave one over ten times higher in 1 (2%), by 300,000 times, and over ten times lower in 2.", "DFT refines only the potential's lowest saddle for a stage, unless that fails. "], "molecules": {"Ti(CH3CH(CH3)O)4": {"spin": "singlet", "reacting_bonds": ["Ti–O 1.80 Å, order 0.97"], "dipole_D": 1.96, "symmetry_number": 1}, "HCOOH": {"spin": "singlet", "reacting_bonds": ["H–O 0.97 Å, order 0.95"], "dipole_D": 1.52, "symmetry_number": 1}, "Ti(CH3CH(CH3)O)3(HCOO)": {"spin": "singlet", "reacting_bonds": ["Ti–O 1.99 Å, order 0.63; summed over that group's 2 donor atoms, 0.88"], "dipole_D": 1.84, "symmetry_number": 1}, "CH3CH(CH3)OH": {"spin": "singlet", "reacting_bonds": ["H–O 0.96 Å, order 0.98"], "dipole_D": 1.7, "symmetry_number": 1}}, "reaction_enthalpy_at_298_K_kJ_mol": {"ωB97M-V": -6.8, "PW6B95-D3(BJ)": -5.3, "PBE0-D3(BJ)": -2.8, "r²SCAN-D4": -9.0, "range": "6.2 kJ/mol, of values near zero", "signs": "agree"}, "of_which_zero_point_kJ_mol": -0.3, "reaction_entropy_at_298_K_J_mol_K": 17.7, "ωB97M-V_reaction_free_energy_at_1_bar_kJ_mol": {"100 °C": -13.9, "200 °C": -16.4, "300 °C": -19.1, "400 °C": -21.9}, "paths": [{"whole_spin": "singlet", "tries": 224, "path": "The lowest found. A lower one may exist.", "stages": [{"saddle_between": "the reactants' complex and the products' complex, by descents on the potential, whose saddle is like this one", "imaginary_mode_cm-1": "258i", "enthalpy_over_the_free_reactants_at_298_K_kJ_mol": {"ωB97M-V": -69.2, "PW6B95-D3(BJ)": -61.5, "PBE0-D3(BJ)": -68.7, "r²SCAN-D4": -80.6, "range": "19.1 kJ/mol, 27% of their mean size", "signs": "agree"}, "of_which_zero_point_kJ_mol": -2.7, "entropy_at_298_K_J_mol_K": -192.6, "parting": ["Ti–O 1.96 Å, order 0.57", "H–O 1.15 Å, order 0.63"], "forming": ["Ti–O 2.27 Å, order 0.29", "H–O 1.26 Å, order 0.39"], "charge_on_the_first_reactants_atoms_e": 0.04, "structure_Å": "Ti 0.00 0.00 0.00; C 0.87 0.13 -4.09; H 0.40 -0.85 -4.26; H 1.94 -0.03 -3.89; H 0.77 0.73 -5.00; C 0.21 0.83 -2.90; H 0.69 1.81 -2.75; C -1.29 1.04 -3.11; H -1.80 0.07 -3.20; H -1.72 1.58 -2.25; H -1.48 1.63 -4.02; O 0.43 0.06 -1.74; C 0.55 -0.24 3.54; H 0.51 0.81 3.87; H -0.43 -0.50 3.12; H 0.72 -0.87 4.43; C 1.65 -0.44 2.51; H 1.63 -1.49 2.17; C 3.03 -0.09 3.03; H 3.30 -0.73 3.88; H 3.08 0.96 3.36; H 3.79 -0.23 2.24; O 1.37 0.37 1.35; C 2.09 -2.65 -0.65; H 2.57 -3.57 -1.04; H 2.16 -1.86 -1.42; H 2.65 -2.32 0.23; C 0.63 -2.92 -0.30; H 0.59 -3.72 0.46; C -0.19 -3.35 -1.52; H 0.21 -4.27 -1.95; H -1.24 -3.52 -1.23; H -0.17 -2.55 -2.28; O 0.03 -1.77 0.28; C -3.97 0.99 0.23; H -3.97 0.62 -0.80; H -4.30 0.17 0.89; H -4.70 1.81 0.31; C -2.58 1.47 0.63; H -2.27 2.29 -0.04; C -2.52 1.97 2.07; H -3.20 2.82 2.22; H -1.50 2.29 2.32; H -2.81 1.17 2.77; O -1.67 0.39 0.48; O 0.21 2.25 -0.21; C 0.90 3.05 0.44; H 0.83 4.13 0.20; O 1.70 2.75 1.38; H 1.62 1.60 1.46"}], "lowest_complexes_found": [{"what": "the products' complex", "enthalpy_over_the_free_reactants_at_298_K_kJ_mol": {"ωB97M-V": -72.2, "PW6B95-D3(BJ)": -64.0, "PBE0-D3(BJ)": -68.7, "r²SCAN-D4": -76.7, "range": "12.7 kJ/mol, 18% of their mean size", "signs": "agree"}, "entropy_at_298_K_J_mol_K": -176.4, "parting": ["Ti–O 2.11 Å, order 0.40", "H–O 1.62 Å, order 0.17"], "forming": ["Ti–O 2.01 Å, order 0.51", "H–O 1.00 Å, order 0.83"], "charge_on_the_first_reactants_atoms_e": 0.14}, {"what": "the reactants' complex", "enthalpy_over_the_free_reactants_at_298_K_kJ_mol": {"ωB97M-V": -66.6, "PW6B95-D3(BJ)": -57.3, "PBE0-D3(BJ)": -63.4, "r²SCAN-D4": -74.2, "range": "16.9 kJ/mol, 26% of their mean size", "signs": "agree"}, "entropy_at_298_K_J_mol_K": -178.3, "parting": ["Ti–O 1.92 Å, order 0.63", "H–O 1.06 Å, order 0.77"], "forming": ["Ti–O 2.29 Å, order 0.30", "H–O 1.42 Å, order 0.23"], "charge_on_the_first_reactants_atoms_e": -0.03}]}], "rates": {"°C": [100, 200, 300, 400], "log10_rate_constant_cm3_per_molecule_and_s": {"ωB97M-V": [-9.5, -9.5, -10.0, -10.6], "PW6B95-D3(BJ)": [-9.5, -9.8, -10.6, -11.2], "PBE0-D3(BJ)": [-9.5, -9.5, -10.0, -10.7], "r²SCAN-D4": [-9.5, -9.4, -9.5, -9.9], "range": [0.0, 0.4, 1.1, 1.3]}, "ωB97M-V_log10_chance_per_collision": [0.0, -0.1, -0.6, -1.3], "ωB97M-V_limited_at_300_°C_by": "a saddle", "ωB97M-V_tunnelling_factor_at_the_highest_saddle": [1.0, 1.0, 1.0, 1.0]}, "doubts": ["Some of these results are doubtful; see the notes after them."], "notes_on_the_results": {"doubts": ["Its highest saddle lies below the free reactants in electronic energy, where transition-state theory overstates the rate. No barrier was sought on the way into the complex before it."]}, "run_times": ["search over shapes, conformers and spins, with the learned potential OrbMol-v2, 2 runs (38 to 45 atoms): 238 to 378 s each on 16 vCPUs (AMD EPYC).", "ωB97X-D3(BJ) relaxations and vibrations, and single points in four functionals, in PySCF, 2 runs (38 to 45 atoms): 8,391 to 8,397 s each on 32 vCPUs (Intel Xeon).", "search over shapes, conformers and spins, with the learned potential OrbMol-v2, 2 runs (5 to 12 atoms): 19 to 21 s each on 4 vCPUs (AMD EPYC).", "ωB97X-D3(BJ) relaxations and vibrations, and single points in four functionals, in PySCF, 2 runs (5 to 12 atoms): 63 to 201 s each on 4 vCPUs (AMD EPYC).", "search for a reaction's path, with the learned potential OrbMol-v2 (50 atoms): 2,503 s on 16 vCPUs (Intel Xeon).", "ωB97X-D3(BJ) saddle search and vibrations, and single points in four functionals, in PySCF (50 atoms): 12,820 s on 32 vCPUs (AMD EPYC).", "ωB97X-D3(BJ) relaxation of a complex, its vibrations, and single points in four functionals, in PySCF, 2 runs (50 atoms): 17,831 to 19,407 s each on 32 vCPUs (AMD EPYC).", "search for a reaction's path, with the learned potential OrbMol-v2 (50 atoms): 3,746 s on 32 vCPUs (AMD EPYC)."]}